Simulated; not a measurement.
{"formula": "Fr3SiSe3", "space_group": "C2/m", "property": "relaxed structure and formation energy", "method": {"name": "r²SCAN+rVV10", "program": "dft", "known_error": "On compounds with a large volume per atom in our tests, it missed measured formation enthalpies by 0.06 eV per atom and volumes by 1.7% on average."}, "notes": ["A learned potential took the relaxation's first steps, and DFT finished it. No distortion of lower symmetry was looked for, except any that an order of spins or orbitals brings, so the crystal may be unstable against one.", "The values with spin–orbit coupling rest on a further run, with no atom moved. All the others leave it out.", "The hull is built from a list of measured and predicted phases of these elements, in the same method. Most of those were relaxed by a learned potential and then loosely by DFT, which in a few left the potential's cell as it was.", "A label such as Fr1 counts that element's sites, in the structure's order.", "Our list of phases has no other structure of this formula, so none was compared.", "Nearly all the compounds of Fr from which the hull is built are copies of like elements' compounds, so a missing competing phase is likelier than usual.", "Francium has no stable isotope, so this crystal is radioactive.", "The gap in r²SCAN+rVV10 is typically 20 to 30% too narrow, by our tests."], "structure": {"cell": {"a": 9.714, "b": 14.049, "c": 8.904, "beta": 115.32}, "sites": [["Fr", "4e", 0.25, 0.25, 0], ["Fr", "4h", 0, 0.1718, 0.5], ["Fr", "4i", 0.269, 0, 0.3162], ["Si", "4i", 0.3958, 0, 0.86], ["Se", "4i", 0.1612, 0, 0.8656], ["Se", "8j", 0.0877, 0.367, 0.2817]], "relaxed_in": "r²SCAN+rVV10", "before_relaxation": {"source": "a guess, made by putting other elements into another crystal's structure, with its cell estimated from like compounds, by learned potentials and a fit to DFT's volumes", "space_group": "C2/m", "cell": {"a": 9.877, "b": 14.177, "c": 9.1, "beta": 116.24}, "sites": [["Fr", "4e", 0.25, 0.25, 0], ["Fr", "4h", 0, 0.1726, 0.5], ["Fr", "4i", 0.2722, 0, 0.3149], ["Si", "4i", 0.394, 0, 0.8585], ["Se", "4i", 0.1585, 0, 0.8641], ["Se", "8j", 0.0901, 0.3656, 0.2831]]}}, "values": {"formation_energy_eV_per_atom": -1.204, "energy_above_hull_meV_per_atom": 0, "band_gap_eV": 2.31, "gap_is_direct": false, "least_direct_gap_eV": 2.61, "density_g_per_cm3": 5.65, "volume_Å3_per_atom": 39.23, "magnetic_order": "none", "formation_energy_with_spin_orbit_eV_per_atom": -1.208, "band_gap_with_spin_orbit_eV": 2.29, "least_direct_gap_with_spin_orbit_eV": 2.58, "dimensions_of_bonding": 3, "is_polar": false, "nearest_neighbours_Å": {"Si–Se": 2.3, "Fr–Se": 3.57}, "neighbours": {"Fr1": "6 Se (2 at 3.57, 2 at 3.69 and 2 at 3.86 Å)", "Fr2": "6 Se (4 at 3.67 and 2 at 3.81 Å)", "Fr3": "6 Se (1 at 3.69, 4 at 3.74 and 1 at 3.78 Å)", "Si": "3 Se at 2.30 Å and 1 Si at 2.45 Å [SiSe₃, with angles of 108 and 109°]", "Se1": "1 Si at 2.30 Å and 6 Fr (3 at 3.69, 1 at 3.78 and 2 at 3.81 Å)", "Se2": "1 Si at 2.30 Å and 6 Fr at 3.57 to 3.86 Å"}, "lowest_mixture_of_other_formulas": [{"formula": "Fr4SiSe4", "space_group": "P-43n", "share_of_atoms": 0.964, "formation_energy_eV_per_atom": -1.244, "structure_is_by_analogy": true}, {"formula": "Si", "share_of_atoms": 0.036}], "energy_above_that_mixture_meV_per_atom": -4}, "notes_on_the_results": {"notes": ["The formation energy is relative to bcc Fr (a calculated form, as the solid has never been made), diamond Si and trigonal Se.", "No moments survive from a start with parallel spins.", "The band gap is indirect, from a point near k = (0.26, 1, −0.06) to Γ. The least direct gap lies at a point near k = (0.25, 0, 0.25). Here k is in the reciprocal axes of the conventional cell."]}, "run_times": {"relaxation_and_ground_state": ["The learned potential PET-MAD, first guess at the structure, which DFT may not use (14 atoms): 15 s on 4 vCPUs (AMD EPYC).", "r²SCAN+rVV10 single point (14 atoms, 3×3×3 k-mesh, spin-polarised): 53 s on 16 vCPUs (Intel Xeon).", "r²SCAN+rVV10 single point (14 atoms, 16 k-points): 54 s on 4 vCPUs (Intel Xeon).", "r²SCAN+rVV10 relaxation, 2 runs (14 atoms): 63 s (84 k-points, 2 steps) and 1.7 min (3×3×3 k-mesh, 7 steps) on 16 vCPUs (Intel Xeon).", "r²SCAN+rVV10 single point with band energies, 3 runs (14 atoms, 3×3×3 k-mesh): from 27 s (bands at 20 k-points) to 40 s (bands at 52 k-points) on 16 vCPUs (Intel Xeon), summing to 1.7 min.", "r²SCAN+rVV10+SOC single point with band energies (14 atoms, 16 k-points, bands at 14 k-points): 3.5 min on 16 vCPUs (Intel Xeon).", "Together these used 2.4 vCPU-hours."]}}